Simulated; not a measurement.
{"formula": "SrAl2As2", "space_group": "P6_3/mmc", "property": "pair of antisites", "of": {"defect": "Al and As on each other's sites", "charge": 0}, "method": {"name": "r²SCAN supercell, relaxed in a fixed cell", "program": "dft", "known_error": "It wasn't checked against measurement; in our tests larger cells changed it by up to 0.52 eV, and may change it by more where the two atoms aren't neighbours or leave their sites."}, "notes": ["Two nearby atoms of unlike elements, from among Al, As and Sr, were exchanged in a supercell of 70 atoms that repeats every 10.7 Å, and all atoms were relaxed in the fixed cell.", "Only the neutral defect was calculated, though in a crystal with a gap a charged one may cost less."], "caution": "The crystal's structure or ground state is in some doubt; see the notes after the results.", "structure": {"cell": {"a": 4.036, "c": 17.564}, "sites": [["Sr", "2a", 0, 0, 0], ["Al", "4f", "1/3", "2/3", 0.1766], ["As", "4f", "1/3", "2/3", 0.6192]], "relaxed_in": "r²SCAN", "starting_structure": "a guess, made by putting other elements into another crystal's structure, and relaxing or resizing it with learned potentials"}, "values": {"energy_to_exchange_two_nearby_atoms_eV": 3.7}, "ground_state": {"method": "r²SCAN", "program": "dft", "energy_above_hull_meV_per_atom": 48, "magnetic_order": "none"}, "notes_on_the_results": {"notes": ["The cheapest pair is Al–As (2.54 Å), whose exchange takes 3.70 eV.", "The mean distance to the atoms that were nearest to each site goes from 2.55 to 2.54 Å with As on Al's site (2 Al and 2 As) and from 2.54 to 2.54 Å with Al on As's site (1 As and 2 Al).", "The crystal's gap in r²SCAN is 0.45 eV, and the swap leaves 2.0 empty states in it, about 0.3 eV above the valence band.", "A learned potential (PET-OMat) gave DFT its first guesses, and found no other low minimum by pushing the atoms around this pair, leaving aside any in which it goes back. Also relaxed: Al–Sr (3.88 Å), 0.08 eV higher. A further pair was relaxed only with that potential, which puts As–Sr (3.13 Å) higher, though it can misrank them.", "The remaining notes are on the crystal's structure and ground state.", "Another structure of this formula, one built by analogy with a form of SrGa₂As₂, in space group P2/m, lies 7 meV per atom below the crystal.", "In r²SCAN, a gap as narrow as this crystal's is often half the real one, or less."]}, "run_times": {"this_property": ["The learned potential PET-OMat, relaxations of a supercell with an antisite pair (70 atoms, 3 defect positions): 53 s on 16 vCPUs (AMD EPYC).", "r²SCAN relaxation in a fixed cell, 4 runs (70 atoms, 18 k-points): from 2.9 min (5 steps) to 8.8 min (spin-polarised, 8 steps) on 16 vCPUs (Intel Xeon), summing to 19 min.", "r²SCAN single point, 6 runs (70 atoms): from 98 s (48 k-points) to 7.2 min (48 k-points, spin-polarised) on 16 vCPUs, summing to 22 min.", "r²SCAN single point, 2 runs (10 atoms): 10 s (126 k-points) and 12 s (336 k-points) on 4 vCPUs (Intel Xeon).", "Together these used 11 vCPU-hours.", "Its runs, timed or not, include those on the perfect crystal."]}}